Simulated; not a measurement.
{"property": "how strain changes a point defect's energies", "host": "wurtzite AlN", "formula": "AlN", "defect": "Mg on a site of Al paired with Ti on a site of Al", "symbol": "Mg_Al–Ti_Al", "method": "Plane-wave PAW DFT, in a supercell of 300 sites with one k-point at Γ, Gaussian smearing of 0.01 eV and no symmetry, at 0 K and without vibrations, dispersion or spin–orbit coupling. Each charge starts from its own lowest site, structure and spin, which a search of many sites, rebonded shapes and random moves had found in r²SCAN and HSE06, without strain and with an older build. HSE06 relaxed the atoms to 0.005 eV/Å without strain, and to 0.01 at each strain of the series. DD-r²SCAN, r²SCAN and HSEsol each moved the atoms again, without strain. Each method has its own lattice and elastic constants, and its cutoff's middle is 510 eV in HSE06, 570 eV in DD-r²SCAN, 570 eV in r²SCAN and 570 eV in HSEsol. DD-r²SCAN is a dielectric-dependent global hybrid on r²SCAN, whose 23.6% of exact exchange is the inverse of r²SCAN's optical permittivity. G₀W₀ gives only the slope of the host's gap, on r²SCAN's orbitals and lattice and among 6×6×2 k-points, and warned that its gap or screening isn't converged. Each relaxed cell was searched for lower electronic states, with an open shell's net spin held. A strained one starts from the unstrained structure and magnetic order, so another form may come lower under strain. Dipoles come from the stress less the perfect supercell's, averaged over the defect's own symmetry. Charged formation energies have Kumagai and Oba's correction, with r²SCAN's static permittivity and its slope in the strain. Their dipoles take the band edge's own slope, in place of the program's estimated offset.", "known_error": "Against measurements, and as a share of their mean size, HSE06 missed the volumes of 12 dopants in Si, Ge, GaAs and diamond by 20% on average, the pressure shifts of 16 levels in Si, Ge, GaAs and InP by 19%, and the traceless dipoles of 6 defects in Si and diamond by 26%, with every clear sign right. Most of those levels' shifts are largely the band's own. No other host was checked, and so no oxide or nitride.", "definitions": "Strain and stress are positive in tension. The conventional cell's a lies along x and its b in the plane of x and y, and tensors are listed as xx, yy, zz, yz, xz and xy. The elastic dipole is minus the formation energy's slope in the strain, with the atoms' chemical potentials fixed. The relaxation volume is that energy's slope in the pressure, where 1 Å³ is 6.24 meV/GPa. It's the crystal's change of volume at a fixed number of sites. An atom's listed neighbours are only its nearest, and may leave out bonds that are over about a tenth longer. A charged defect's values depend on where its electrons go, and have the Fermi level tied to the valence band's top unless they name the conduction band. Where a strain splits either edge, dipoles and slopes take its mean, while the series takes the highest valence state and the lowest conduction one. Under biaxial strain the crystal is a film on the named plane with a free face, and under uniaxial stress a bar along the named direction with free sides, both by linear elasticity. Slopes are for the printed orientation under each equivalent plane or direction. The series takes at each sign the one that lowers the energy most, as if the defect could turn. Each charge is oriented and turned by itself, so the difference of two charges' printed slopes needn't be a level's. The values hold only for the printed form and its copies under the host's symmetry. Any form on an unlike site or along an unlike bond (basal instead of along c, or the reverse) wasn't strained, though it can lie close in energy and have slopes of the other sign.", "notes": ["r²SCAN has no value for the charge +1, since its spin was shared out differently."], "host_crystal": {"space_group": "P6_3mc", "a_b_c_Å": {"HSE06": [3.105, 3.105, 4.968], "DD-r²SCAN": [3.094, 3.094, 4.951], "r²SCAN": [3.107, 3.107, 4.979], "HSEsol": [3.093, 3.093, 4.946]}, "volume_per_atom_Å3": {"HSE06": 10.37, "DD-r²SCAN": 10.26, "r²SCAN": 10.41, "HSEsol": 10.25}, "bulk_modulus_GPa": {"HSE06": 212, "DD-r²SCAN": 220, "r²SCAN": 210, "HSEsol": 217}, "elastic_constants_in_HSE06_GPa": {"C11": 406, "C12": 140, "C13": 110, "C33": 381, "C44": 123, "C66": 133}, "band_gap_eV": {"HSE06": 5.62, "DD-r²SCAN": 6.79, "r²SCAN": 4.91, "HSEsol": 5.69}, "gap_under_pressure_meV_per_GPa": {"HSE06": 43.7, "DD-r²SCAN": 43.8, "r²SCAN": 42.1, "HSEsol": 42.6, "G₀W₀": 47.5}, "dipole_to_add_per_unit_charge_for_the_conduction_band_in_HSE06_eV": [12.2, 12.2, 4.4, 0.0, 0.0, 0.0]}, "states": [{"charge": 1, "net_spin_μB": 1, "structure_in_HSE06": {"point_group_within_0.04_Å": "m", "in_words": "One Ti has 4 N at 1.88 to 1.93 Å, and lies on a site of Al, which in the perfect crystal has 4 neighbours at a mean 1.89 Å. One Mg has 3 N at 1.98 to 2.03 Å and 1 N at 2.21 Å, and lies on a site of Al, which in the perfect crystal has 4 neighbours at a mean 1.89 Å. The largest moments, in μB, are 0.57 on N.", "nearest_atoms_Å": ["Mg 0.80 0.46 1.22", "Ti -0.80 -0.46 -1.22", "N -0.89 -0.52 0.66", "N -0.78 -2.29 -1.78", "N -2.37 0.47 -1.78", "N 0.81 0.47 -1.73", "N 2.45 -0.51 0.71", "N 0.78 2.38 0.71", "N 0.78 0.45 3.42"]}, "Bader_charges_and_volumes_in_HSE06": "Ti +2.11 e and 7.9 Å³; Mg +1.68 e and 5.0 Å³; the perfect host's Al +2.48 e and 3.7 Å³; the perfect host's N -2.48 e and 17.0 Å³", "elastic_dipole_eV": {"HSE06": [10.5, 10.6, 10.3, 0.2, 0.4, -0.1], "DD-r²SCAN": [11.1, 11.2, 11.0, 0.2, 0.3, -0.1], "HSEsol": [10.3, 10.4, 10.0, 0.3, 0.5, -0.1]}, "relaxation_volume_Å3": {"HSE06": 7.9, "DD-r²SCAN": 8.0, "HSEsol": 7.6}, "relaxation_volume_with_the_Fermi_level_at_the_conduction_band_Å3": {"HSE06": 14.9, "DD-r²SCAN": 15.1, "HSEsol": 14.4}, "slopes_of_the_formation_energy": {"meV_per_%_of_biaxial_strain": {"(0 0 1)": {"HSE06": -152, "DD-r²SCAN": -160, "HSEsol": -147}}, "meV_per_%_of_strain_under_uniaxial_stress": {"[1 0 0], [1 1 0]": {"HSE06": -53, "DD-r²SCAN": -57, "HSEsol": -51}, "[0 1 0]": {"HSE06": -55, "DD-r²SCAN": -58, "HSEsol": -53}}}}, {"charge": 0, "net_spin_μB": 0, "structure_in_HSE06": {"point_group_within_0.1_Å": "m", "in_words": "One Ti has 4 N at 1.86 to 1.93 Å, and lies on a site of Al, which in the perfect crystal has 4 neighbours at a mean 1.89 Å. One Mg has 4 N at 2.01 to 2.07 Å, and lies on a site of Al, which in the perfect crystal has 4 neighbours at a mean 1.89 Å.", "nearest_atoms_Å": ["Mg 0.80 0.46 1.26", "Ti -0.80 -0.46 -1.26", "N -0.90 -0.52 0.59", "N -0.79 -2.29 -1.83", "N -2.38 0.47 -1.83", "N 0.81 0.47 -1.80", "N 2.44 -0.52 0.64", "N 0.77 2.37 0.64", "N 0.76 0.44 3.29"]}, "Bader_charges_and_volumes_in_HSE06": "Ti +2.10 e and 7.9 Å³; Mg +1.68 e and 4.9 Å³", "elastic_dipole_eV": {"HSE06": [11.4, 11.4, 6.2, 0.0, -0.1, 0.0], "DD-r²SCAN": [11.9, 11.9, 6.4, 0.0, -0.1, 0.0], "r²SCAN": [11.5, 11.5, 6.2, 0.0, -0.1, 0.0], "HSEsol": [11.3, 11.3, 5.9, 0.0, 0.0, 0.0]}, "relaxation_volume_Å3": {"HSE06": 7.1, "DD-r²SCAN": 7.2, "r²SCAN": 7.3, "HSEsol": 6.8}, "slopes_of_the_formation_energy": {"meV_per_%_of_biaxial_strain": {"(0 0 1)": {"HSE06": -193, "DD-r²SCAN": -202, "r²SCAN": -196, "HSEsol": -190}}, "meV_per_%_of_strain_under_uniaxial_stress": {"[1 0 0], [1 1 0], [0 1 0]": {"HSE06": -68, "DD-r²SCAN": -72, "r²SCAN": -70, "HSEsol": -67}}}}, {"charge": -1, "net_spin_μB": 1, "structure_in_HSE06": {"point_group_within_0.04_Å": "m", "in_words": "One Ti has 4 N at 1.90 to 2.09 Å, and lies on a site of Al, which in the perfect crystal has 4 neighbours at a mean 1.89 Å. One Mg has 4 N at 2.01 to 2.06 Å, and lies on a site of Al, which in the perfect crystal has 4 neighbours at a mean 1.89 Å. The largest moments, in μB, are 0.82 on Ti.", "nearest_atoms_Å": ["Mg 0.77 0.45 -1.20", "Ti -0.77 -0.45 1.20", "N 0.85 0.49 0.86", "N 2.42 -0.54 -1.78", "N 0.74 2.37 -1.78", "N -2.49 0.49 0.70", "N -0.82 -2.40 0.70", "N -0.93 -0.54 -1.72", "N -0.81 -0.47 3.29"]}, "Bader_charges_and_volumes_in_HSE06": "Ti +1.83 e and 9.1 Å³; Mg +1.68 e and 4.8 Å³", "elastic_dipole_eV": {"HSE06": [19.4, 19.0, 2.0, 0.4, 0.7, 0.4], "DD-r²SCAN": [20.3, 19.9, 2.1, 0.4, 0.7, 0.4], "r²SCAN": [19.0, 18.6, 1.6, 0.4, 0.7, 0.4], "HSEsol": [19.3, 18.9, 1.3, 0.4, 0.7, 0.4]}, "relaxation_volume_Å3": {"HSE06": 9.6, "DD-r²SCAN": 9.7, "r²SCAN": 9.4, "HSEsol": 9.1}, "relaxation_volume_with_the_Fermi_level_at_the_conduction_band_Å3": {"HSE06": 2.6, "DD-r²SCAN": 2.7, "r²SCAN": 2.7, "HSEsol": 2.3}, "slopes_of_the_formation_energy": {"meV_per_%_of_biaxial_strain": {"(0 0 1)": {"HSE06": -372, "DD-r²SCAN": -390, "r²SCAN": -368, "HSEsol": -373}}, "meV_per_%_of_strain_under_uniaxial_stress": {"[1 0 0], [1 1 0]": {"HSE06": -135, "DD-r²SCAN": -142, "r²SCAN": -134, "HSEsol": -134}, "[0 1 0]": {"HSE06": -127, "DD-r²SCAN": -133, "r²SCAN": -126, "HSEsol": -126}}}}], "levels": [{"transition": "(+1/0)", "above_the_valence_band_eV": {"HSE06": 0.21, "DD-r²SCAN": 0.69, "HSEsol": 0.17}, "growth_of_its_distance_from_the_valence_band_meV_per_GPa": {"HSE06": -5, "DD-r²SCAN": -6, "HSEsol": -4}, "growth_of_its_distance_from_the_conduction_band_meV_per_GPa": {"HSE06": 48, "DD-r²SCAN": 49, "HSEsol": 47}}, {"transition": "(0/-1)", "notes": ["These charges' lowest forms are different centres, on unlike sites, along unlike axes or with their parts exchanged. So this level and its shifts hold only if the defect can move from one to the other."], "above_the_valence_band_eV": {"HSE06": 4.09, "DD-r²SCAN": 4.52, "r²SCAN": 3.76, "HSEsol": 4.18}, "growth_of_its_distance_from_the_valence_band_meV_per_GPa": {"HSE06": 15, "DD-r²SCAN": 16, "r²SCAN": 13, "HSEsol": 14}, "growth_of_its_distance_from_the_conduction_band_meV_per_GPa": {"HSE06": 28, "DD-r²SCAN": 28, "r²SCAN": 29, "HSEsol": 28}}], "agreement_of_the_methods": "Each of the defect's volumes and slopes has 3 to 4 methods. Of the 17 that aren't close to zero, they agree on every sign, and their range is a median 6% of the largest size. They agree on the order of the charges' volumes.", "series_in_HSE06": {"hydrostatic_pressure": {"volume_change_%": [-1.5, 0.0, 1.5], "pressure_GPa": [3.27, 0.0, -3.08], "band_gap_eV": [5.761, 5.623, 5.485], "charge_+1": {"change_in_formation_energy_meV": [158, 0, -156], "the_same_at_the_conduction_band_meV": [296, 0, -293], "mean_distance_from_Ti_to_its_4_nearest_N_Å": [1.9, 1.907, 1.914], "mean_distance_from_Mg_to_its_4_nearest_N_Å": [2.035, 2.049, 2.064]}, "charge_0": {"change_in_formation_energy_meV": [143, 0, -140], "mean_distance_from_Ti_to_its_4_nearest_N_Å": [1.899, 1.906, 1.913], "mean_distance_from_Mg_to_its_4_nearest_N_Å": [2.019, 2.031, 2.044]}, "charge_-1": {"change_in_formation_energy_meV": [191, 0, -190], "mean_distance_from_Ti_to_its_4_nearest_N_Å": [1.996, 2.004, 2.012], "mean_distance_from_Mg_to_its_4_nearest_N_Å": [2.015, 2.027, 2.04]}, "(+1/0)_above_the_valence_band_eV": [0.197, 0.212, 0.228], "(0/-1)_between_different_centres_above_the_valence_band_eV": [4.142, 4.094, 4.045]}, "biaxial_strain_on_(0 0 1)": {"strain_%": [-2.0, -1.0, 0.0, 1.0, 2.0], "stress_GPa": [-10.51, -5.05, 0.0, 4.65, 8.92], "volume_change_per_unit_strain": 1.42, "band_gap_eV": [6.014, 5.84, 5.623, 5.405, 5.189], "rise_of_the_valence_top_beyond_its_mean_slope_meV": [28, -2, 0, -4, -15], "charge_+1": {"change_in_formation_energy_meV": [313, 145, 0, -158, -326], "the_same_at_the_conduction_band_meV": [704, 362, 0, -375, -760], "mean_distance_from_Ti_to_its_4_nearest_N_Å": [1.891, 1.899, 1.907, 1.915, 1.924], "mean_distance_from_Mg_to_its_4_nearest_N_Å": [2.024, 2.036, 2.049, 2.063, 2.077]}, "charge_0": {"change_in_formation_energy_meV": [371, 189, 0, -195, -395], "mean_distance_from_Ti_to_its_4_nearest_N_Å": [1.89, 1.898, 1.906, 1.915, 1.923], "mean_distance_from_Mg_to_its_4_nearest_N_Å": [2.005, 2.018, 2.031, 2.045, 2.06]}, "charge_-1": {"change_in_formation_energy_meV": [697, 370, 0, -371, -739], "mean_distance_from_Ti_to_its_4_nearest_N_Å": [1.98, 1.992, 2.004, 2.017, 2.029], "mean_distance_from_Mg_to_its_4_nearest_N_Å": [2.001, 2.014, 2.027, 2.041, 2.056]}, "(+1/0)_above_the_valence_band_eV": [0.27, 0.257, 0.212, 0.174, 0.143], "(0/-1)_between_different_centres_above_the_valence_band_eV": [4.421, 4.275, 4.094, 3.919, 3.751]}, "uniaxial_stress_along_[1 0 0]_unless_another_is_named": {"strain_%": [-1.0, 0.0, 1.0], "stress_GPa": [-3.53, 0.0, 3.35], "volume_change_per_unit_strain": 0.51, "band_gap_eV": [5.698, 5.623, 5.544], "charge_+1": {"direction": ["[1 0 0]", null, "[0 1 0]"], "change_in_formation_energy_meV": [50, 0, -58], "the_same_at_the_conduction_band_meV": [125, 0, -136], "mean_distance_from_Ti_to_its_4_nearest_N_Å": [1.904, 1.907, 1.91], "mean_distance_from_Mg_to_its_4_nearest_N_Å": [2.044, 2.049, 2.054]}, "charge_0": {"change_in_formation_energy_meV": [66, 0, -71], "mean_distance_from_Ti_to_its_4_nearest_N_Å": [1.903, 1.906, 1.909], "mean_distance_from_Mg_to_its_4_nearest_N_Å": [2.026, 2.031, 2.036]}, "charge_-1": {"direction": ["[0 1 0]", null, "[1 0 0]"], "change_in_formation_energy_meV": [124, 0, -138], "mean_distance_from_Ti_to_its_4_nearest_N_Å": [2.0, 2.004, 2.008], "mean_distance_from_Mg_to_its_4_nearest_N_Å": [2.022, 2.027, 2.032]}, "(+1/0)_above_the_valence_band_eV": [0.228, 0.212, 0.199], "(0/-1)_between_different_centres_above_the_valence_band_eV": [4.152, 4.094, 4.027]}}, "run_times": ["HSE06 relaxation and search for lower states of the perfect supercell, in the DFT code (300 atoms): 30 s on one H100.", "HSE06 relaxation and search for lower states, in the DFT code, 3 runs (300 atoms): 37 to 52 s each on one H100.", "HSE06 relaxations and searches for lower states under strain of the perfect supercell, in the DFT code, 4 runs (300 atoms): 50 to 97 s each on one H200.", "HSE06 relaxations and searches for lower states under strain, in the DFT code, 3 runs (300 atoms): 220 to 331 s each on one H100.", "DD-r²SCAN relaxation and search for lower states of the perfect supercell, in the DFT code (300 atoms): 43 s on one H200.", "DD-r²SCAN relaxation and search for lower states, in the DFT code, 3 runs (300 atoms): 48 to 76 s each on one H100.", "r²SCAN relaxation and search for lower states of the perfect supercell, in the DFT code (300 atoms): 66 s on 16 vCPUs (AMD EPYC).", "r²SCAN relaxation and search for lower states, in the DFT code, 3 runs (300 atoms): 214 to 385 s each on 16 vCPUs (AMD EPYC 9755).", "HSEsol relaxation and search for lower states of the perfect supercell, in the DFT code (300 atoms): 36 s on one H200.", "HSEsol relaxation and search for lower states, in the DFT code, 3 runs (300 atoms): 50 to 73 s each on one H100."]}